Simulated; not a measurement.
{"film": "amorphous In–Ga–Zn oxide (In:Ga:Zn = 1:1:2)", "defect": "one F in place of an O", "series": "F atoms in place of O in amorphous In–Ga–Zn oxide (In:Ga:Zn = 1:1:2), from site to site", "method": "Plane-wave PAW DFT in our DFT code, at the one k-point (¼, ¼, ¼) and at the film's own fixed lattice. r²SCAN found the structures, with the middle of a smooth cutoff at 330 eV in the searches and then at 540 eV. HSE06, DD-PBE0 and HISS are single points at those structures, at 510 eV. DD-PBE0 has 1/ε∞ = 0.28 of exact exchange, by the film's calculated ε∞, and HISS is a double range-separated hybrid. An even number of electrons was relaxed without spin, and then tested for a lower magnetic state in r²SCAN, but not in the hybrids. \"HSE06, relaxed\" is no single point, but has each structure converged again in HSE06. At each charge DFT relaxed starting structures about the site. Where a first round of those gave a form of the wanted sort, with an even number of electrons, a learned potential proposed more. The lowest form of that sort was taken, which needn't be the lowest in the cell. Where hops were searched, it then settled, step by step, into any lower minimum that it reaches with its charge kept, either over less than 0.2 eV or, if that minimum is no hop away, by a way no higher than its lowest hop. The film wasn't annealed about it. At +1 it's the ion F⁻ at the chosen O's site, or within 2.5 Å of it. At −1, r²SCAN searched for a form that traps two further electrons on metals, of which one lies within 4.2 Å of that site or of the ion. Where there is none, or the level (+1/−1) lies over the conduction edge, it's a shallow donor as far as this search shows, and any such trap is at most metastable. Its starts had the ion at or beside its site, so that form and level are for an ion that has had no time to diffuse away. Parting into a neutral vacancy and a distant ion is often lower, and is estimated apart, where both were calculated. That adds the vacancy's formation energy to that of the added ion that is its cell's lowest in r²SCAN, with no interaction or barrier. Charge 0 wasn't searched, since all three traps of one electron that we tested gave it to the band in a larger cell. A hop moves the defect by over 1.5 Å, or changes which anions are bonded to each other. It keeps its charge all the way, and in r²SCAN has a barrier back of at least 0.15 eV. Ways on which the charge leaves for a band weren't aimed at, and don't count. A move of under 2.5 Å counts only if the ion both loses a metal and gains one. Changing places with an O was hardly searched. A hop may only cross the void that it's in, and leaving that can take several times as much, so the lowest doesn't show how mobile it is. Its hops were aimed at places between the film's atoms. Most leave its own site vacant, though an O may move in. Those by way of a second vacancy, which may be far lower, weren't searched. A hop's barrier is r²SCAN's highest saddle over the start, with no zero-point energy or correction for images. Where it has several, those within 0.1 eV of that one were tested too, and some lower ones, as where its prefactor is large. Its rate adds the waiting time over any of them that lengthens the wait by a quarter or more in some method. An untested one may still be the slowest. A rate is along that one way, and counts no time in any minimum but the start. A hop's end may fall further. A single hop may be undone, so these aren't the activation energies of diffusion. Climbing-image nudged elastic bands (NEBs) ran towards the likeliest neighbouring minima. A saddle was sought at each hump, and any that converged was relaxed down both sides, until saddles, or NEBs with no hump, joined the two ends, or a few rounds had run. The lowest hops found are given, with each sort of end in turn. Rates are from harmonic transition-state theory with quantum modes and no thermal expansion, times Skodje and Truhlar's tunnelling factor for a parabolic barrier. A prefactor is one saddle's rate divided by exp(−barrier/kT), so it includes the zero-point energy, which the barrier leaves out. Every method's rate has r²SCAN's prefactor, in which any other mode within 15 cm⁻¹ of zero counts as 15. The modes are the whole cell's, at the lower cutoff. Structures and charges are r²SCAN's. A way that was still unjoined after a few rounds of NEBs was dropped, unless those put it under every joined hop, in which case more were run. In, Ga and Zn count as bonded to O, F or N within 2.65, 2.35 and 2.5 Å, and to Cl within 0.35 more. Two anions are bonded within 2.1 Å, or 2.3 with Cl. A metal's count of O leaves out an added O₂. Its bond to O is broken or made if it passes that length by 0.15 Å on both sides.", "film's_making": "The film is modelled by 8 cubic, periodic and stoichiometric cells of 162 atoms, with no surface and no hydrogen of their own. A learned potential cooled each from a melt, at 30 K/ps from 1,900 to 700 K, at no pressure. Most compositions were cooled more slowly, but those like this one then tend to crystallise. r²SCAN relaxed the cells to zero pressure, though a cube keeps a shear stress of about 1 GPa, and aged them: it put a vacancy (neutral, and +2) or a proton at each O, or a hydride beside each metal atom, relaxed, undid that and relaxed again, and kept any form that was over 0.04 eV lower with no O–O or metal–metal bond. A wider search can still find lower ones. A sputtered or ALD film isn't made so, and its structure may differ.", "known_errors": "At 14 sites of seven such defects in two compositions, r²SCAN's search was repeated with about twice the starts and paths. Two, of F and Cl in an O's place, found lower starts and hadn't ended. Of the others' 14 lowest barriers, eight stayed within 0.05 eV, and six fell, by 3 to 23%, so a lower hop is often missed. Converged again in cells four times as large, in r²SCAN at the lower cutoff, 13 barriers moved by 0.06 eV (root mean square; 4% of their mean), and one of them by about 20%. Another, which moves 26 atoms, didn't converge there. At the same structures, 94 r²SCAN barriers, none of them O₂'s, differed in VASP by 0.05 eV (root mean square; 4% of their mean), and the oxide ion's by 9%. Against the RPA at the same structures, 131 barriers of F, Cl, N₂ and the oxide ion differed by 8% in r²SCAN, 4% in HSE06, 5% in DD-PBE0 and 14% in HISS (root mean squares, over their mean of 1.3 eV). These defects' prefactors weren't tested, and nor was the harmonic approximation.", "lab_check": "We know of no measured barrier or rate that is surely this defect's, so these values are unchecked.", "cell": {"atoms": "In18 Ga18 Zn36 O90", "side_Å": 12.8, "film's_density_g/cm³": 5.67}, "site": "cell 6, site 116 (InZn3), an O that was chosen at random, apart from its cell's others", "charges": [{"charge": "+1", "start": {"it_is": "a fluoride ion", "its_anions": [{"atom": "F", "its_metals_(and_how_many_O_each_has)": "Zn at 2.03 Å (4 O), In at 2.16 Å (4 O)", "Bader_charge_e": -0.79}]}, "search": "36 relaxations at neighbouring places, 22 NEBs and 17 saddles, some of which may be the same", "hops": [{"hop": "F moves to another place", "its_move_Å": 3.77, "its_metals": {"kept": "none", "lost": "InZn", "gained": "InZn2"}, "from_its_site_at_the_start_and_the_end_Å": [0.3, 4.0], "an_O_ends_within_1_Å_of_where_it_was": false, "saddles_on_the_way": 3, "film's_change": {"furthest_move": "F by 3.77 Å", "move_over_0.5_Å": "1 F", "bonds_broken": "1 Zn–O"}, "saddle": {"its_unstable_mode_moves_most": "F", "its_anions": [{"atom": "F", "its_metals_(and_how_many_O_each_has)": "Zn at 2.16 Å (4 O), In at 2.49 Å (5 O)", "Bader_charge_e": -0.82}], "atoms_within_3.5_Å_of_the_moving_F_xyz": "F 0.00 0.00 0.00; Zn -1.71 -0.88 -0.98; In 0.93 2.15 -0.84; Zn 0.75 1.22 2.06; O -0.25 2.46 0.86; O -2.36 0.88 -0.89; O 2.14 0.64 -1.56; O -0.70 -2.49 -1.01; O 2.40 0.35 1.45; Zn 1.24 -0.68 -2.69; Zn -2.15 2.01 0.81; Ga 3.00 -0.49 -0.25; In 0.84 -3.02 0.25; O 2.22 -2.00 -1.16; Zn -0.47 -1.36 2.98; O 1.07 -2.34 2.22; O -0.26 0.60 -3.37; O -0.30 0.41 3.43", "imaginary_wavenumber_cm⁻¹": 94}, "end": {"it_is": "a fluoride ion", "its_anions": [{"atom": "F", "its_metals_(and_how_many_O_each_has)": "Zn at 2.22 Å (4 O), Zn at 2.22 Å (4 O), In at 2.24 Å (5 O)", "Bader_charge_e": -0.81}]}, "end_over_the_start_eV": {"r²SCAN": 1.11, "HSE06": 1.15, "DD-PBE0": 1.16, "HISS": 1.19, "HSE06, relaxed": 1.15}, "barrier_eV": {"r²SCAN": 1.49, "HSE06": 1.55, "DD-PBE0": 1.57, "HISS": 1.66, "HSE06, relaxed": 1.55}, "barrier's_range_across_methods": {"eV": 0.18, "percent_of_their_mean": 11}, "zero-point_change_eV": -0.05, "rates": {"100 °C": {"prefactor_THz": 400.0, "log10_of_the_rate_per_second": {"r²SCAN": -5.5, "HSE06": -6.3, "DD-PBE0": -6.6, "HISS": -7.9, "HSE06, relaxed": -6.3}, "range_in_decades": 2.4}, "250 °C": {"prefactor_THz": 360.0, "log10_of_the_rate_per_second": {"r²SCAN": 0.3, "HSE06": -0.3, "DD-PBE0": -0.6, "HISS": -1.5, "HSE06, relaxed": -0.3}, "range_in_decades": 1.7}, "400 °C": {"prefactor_THz": 350.0, "log10_of_the_rate_per_second": {"r²SCAN": 3.4, "HSE06": 3.0, "DD-PBE0": 2.8, "HISS": 2.1, "HSE06, relaxed": 3.0}, "range_in_decades": 1.3}}}], "barriers_of_the_other_hops_that_were_found,_in_r²SCAN_at_the_lower_cutoff_eV": [1.95, 2.01, 2.55, 2.55, 2.92, 3.33], "notes": ["While its hops were searched, it settled 0.12 eV under the first search's lowest form, in r²SCAN, and they start from there."]}], "note_on_the_runs": "A run of rough relaxations has up to four, with the time of all and the steps of the longest.", "run_times": ["rough r²SCAN relaxations of a search, in our DFT code, 10 runs (162 atoms): 271 to 1,355 s each on 4 vCPUs (AMD EPYC, Intel Xeon).", "rough r²SCAN bands, with their saddles and descents, in our DFT code, 22 runs (162 atoms): 253 to 5,995 s each on 4 vCPUs (AMD EPYC, Intel Xeon).", "r²SCAN saddle search and single point, in our DFT code (162 atoms): 771 s on 8 vCPUs (Intel Xeon).", "single points in HSE06, DD-PBE0, HISS, with the search for lower states, in our DFT code, 2 runs (162 atoms): 39 to 40 s each on one H100.", "HSE06 saddle search and single point, in our DFT code (162 atoms): 30 s on one H100.", "r²SCAN relaxation and single point, in our DFT code (162 atoms): 269 s on 8 vCPUs (Intel Xeon).", "HSE06 relaxation and single point, in our DFT code (162 atoms): 25 s on one H100.", "the whole cell's rough r²SCAN force constants, by finite differences, in our DFT code, 2 runs (162 atoms): 194 to 210 s each on one H100."]}